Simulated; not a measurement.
{"reaction": "Co(acac)2 + HI → Co(acac)I + Hacac", "what": "Protolysis in the gas: the I of HI takes the place of acac on Co, and that leaves with its H.", "abbreviations": {"Hacac": "acetylacetone (enol), C5H8O2", "acac": "acetylacetonate, C5H7O2"}, "about": "One reaction of two uncharged molecules in the gas. The first is a precursor for atomic layer or chemical vapour deposition, a fragment of one or the product of its earlier exchanges, and the other a co-reactant, etchant, by-product or radical that it may meet. Such reactions run where doses overlap, and are only analogues of those on a surface. The reaction was listed by rule, so the same pair may react faster in another way, and its molecules may never have been made. Each is taken as a monomer, though some, such as BH3 and many of Al's, dimerise. Formulas show which atoms are joined, and no multiple bonds.", "method": {"program": "PySCF 2.15.1, in Gaussian basis sets with density fitting. Elements beyond Kr have scalar-relativistic core potentials, and lighter ones no relativity.", "search": "The learned potential OrbMol-v2 searched each molecule's shapes, conformers and spins. It sought the path from random guesses with the bonds half made, and by drawing the free molecules together, and followed each saddle down on both sides. Isomers of one complex are taken to interconvert freely.", "structures": "The lowest few forms of each molecule and the lowest path's saddles were relaxed in ωB97X-D3(BJ), in def2-TZVP with def2-SVP on C and H. So were that path's intermediates, and the reactants' complex and the deepest one where the potential binds them by over 34 kJ/mol, in one whole spin. That functional also gave the harmonic vibrations (by finite differences), the dipoles, the Mayer bond orders and the Hirshfeld charges, whose free atoms are spherical, spin-restricted Hartree–Fock ones.", "energies": "Single points on those structures in def2-TZVPD, with no counterpoise correction. ωB97M-V is the main method, and each molecule has the spin that is lowest in it. Open shells are unrestricted, and so is a singlet saddle, pair's complex or molecule with a partly filled d shell, where ωB97X-D3(BJ) finds that lower. Those states were tested for stability only in that functional, from which the others start. The d⁰ molecules of Cr, Ru and Os were tested too, unless a doubt says otherwise, but are taken as open shells only where all four functionals prefer that by 8 kJ/mol or more, since exact exchange favours it. Other singlet molecules are restricted and untested. r²SCAN has no exact exchange, and usually puts barriers too low. Spin–orbit coupling is left out, but for the levels of free O, OH and halogen atoms, which are from separate first-order PBE0 runs in our DFT code.", "thermal_terms": "Ideal gases at 1 bar, of rigid rotors with unscaled harmonic vibrations, each in one conformer. The entropy of modes under about 100 cm⁻¹ is damped by Grimme's formula. All the methods share these terms.", "rates": "Transition-state theory from the free reactants over each saddle, with Eckart's tunnelling. That is in series with their meeting, as hard spheres 5 Å across, and with the products' parting, by detailed balance with such a meeting (or for a single product, with its falling apart at kT/h). They're forward rates, in the limit of high pressure, with any complex in a steady state. An error of 10 kJ/mol changes one eightfold at 300 °C. The shared entropies' error can be tenfold too, and isn't in the spread."}, "known_errors": ["Against measurements on small molecules, ωB97M-V missed three of our five marks. Its reaction enthalpies are off by 7 kJ/mol on average (8%) in 27 cases with no transition metal, which passed, and by 20 (24%) in 14 with one, which missed. Its 16 rates of abstraction are off threefold on average, which passed. Its 12 other rates are off twentyfold, and their changes between like cases by 106%, which missed. The worst are its only two of transition metals: Ti(NMe2)4 with NH3 is ten million times too slow, for no known reason, and Fe(CO)4 with H2, which changes spin, 20,000 times too fast. Its 20 activation energies are off by 7 kJ/mol (42%), which missed. In that order CCSD(T), which lacks that Ti case, is off by 6%, 16%, elevenfold, eightfold and 21%. Four more cases have no calculated rate. Nearly all the rates are of silanes and germanes, and none is of Mo, W, Ru, Rh or Ir, nor of an exchange between centres, a silylation, an addition to an oxo or a transfer of O.", "In 47 random cases with a rate, most of them small, a separate search from other random starts gave one over ten times higher in 1 (2%), by 300,000 times, and over ten times lower in 2.", "DFT refines only the potential's lowest saddle for a stage, unless that fails. "], "molecules": {"Co(acac)2": {"spin": "quartet", "reacting_bonds": ["Co–O 1.95 Å, order 0.48; summed over that group's 2 donor atoms, 0.97"], "charges_e": ["Co +0.43"], "dipole_D": 0.01, "symmetry_number": 4}, "HI": {"spin": "singlet", "reacting_bonds": ["H–I 1.61 Å, order 0.99"], "dipole_D": 0.51, "symmetry_number": 1}, "Co(acac)I": {"spin": "quartet", "reacting_bonds": ["Co–I 2.45 Å, order 1.10"], "charges_e": ["Co +0.38"], "dipole_D": 6.37, "symmetry_number": 2}, "Hacac": {"spin": "singlet", "reacting_bonds": ["H–O 1.01 Å, order 0.86"], "dipole_D": 3.23, "symmetry_number": 1}}, "reaction_enthalpy_at_298_K_kJ_mol": {"ωB97M-V": 18.7, "PW6B95-D3(BJ)": 17.3, "PBE0-D3(BJ)": 10.9, "r²SCAN-D4": 16.0, "range": "7.8 kJ/mol, 50% of their mean size", "signs": "agree"}, "of_which_zero_point_kJ_mol": 14.3, "reaction_entropy_at_298_K_J_mol_K": 46.9, "ωB97M-V_reaction_free_energy_at_1_bar_kJ_mol": {"100 °C": 0.9, "200 °C": -4.0, "300 °C": -8.8, "400 °C": -13.5}, "paths": [{"whole_spin": "quartet", "tries": 312, "path": "The lowest found. A lower one may exist.", "stages": [{"imaginary_mode_cm-1": "30i", "enthalpy_over_the_free_reactants_at_298_K_kJ_mol": {"ωB97M-V": -7.2, "PW6B95-D3(BJ)": -4.4, "PBE0-D3(BJ)": -15.5, "r²SCAN-D4": -15.0, "range": "11.1 kJ/mol, 105% of their mean size", "signs": "agree"}, "of_which_zero_point_kJ_mol": 7.7, "entropy_at_298_K_J_mol_K": -142.0, "parting": ["Co–O 2.00 Å, order 0.43; summed over that group's 2 donor atoms, 0.75", "H–I 1.99 Å, order 0.52"], "forming": ["Co–I 3.65 Å, order 0.09", "H–O 1.11 Å, order 0.56"], "charge_on_the_first_reactants_atoms_e": 0.37, "spin_on_them": 2.99, "structure_Å": "Co 0.00 0.00 0.00; C 3.24 2.86 0.20; H 3.04 3.38 1.15; H 3.95 2.04 0.42; H 3.68 3.56 -0.52; C 1.97 2.27 -0.33; O 1.37 1.40 0.47; C 1.42 2.60 -1.54; H 1.93 3.37 -2.13; C 0.21 2.04 -2.10; C -0.27 2.62 -3.41; H -1.19 2.12 -3.73; H -0.45 3.70 -3.29; H 0.51 2.51 -4.18; O -0.45 1.11 -1.61; C -2.32 -1.69 3.01; H -3.29 -1.23 2.76; H -1.88 -1.11 3.84; H -2.47 -2.73 3.33; C -1.40 -1.58 1.82; O -1.35 -0.41 1.29; C -0.68 -2.71 1.40; H -0.83 -3.63 1.97; C 0.24 -2.76 0.33; C 0.98 -4.04 0.06; H 0.55 -4.90 0.58; H 2.02 -3.89 0.41; H 1.01 -4.22 -1.02; O 0.53 -1.78 -0.44; I 2.52 -0.47 2.59; H 1.95 0.93 1.30"}], "lowest_complexes_found": [{"what": "the products' complex", "enthalpy_over_the_free_reactants_at_298_K_kJ_mol": {"ωB97M-V": -70.1, "PW6B95-D3(BJ)": -68.0, "PBE0-D3(BJ)": -76.3, "r²SCAN-D4": -70.8, "range": "8.3 kJ/mol, 12% of their mean size", "signs": "agree"}, "entropy_at_298_K_J_mol_K": -127.4, "parting": ["Co–O 2.05 Å, order 0.29", "H–I 4.89 Å, order 0.00"], "forming": ["Co–I 2.53 Å, order 0.88", "H–O 1.00 Å, order 0.90"], "charge_on_the_first_reactants_atoms_e": 0.19, "spin_on_them": 2.9}]}], "rates": {"°C": [100, 200, 300, 400], "log10_rate_constant_cm3_per_molecule_and_s": {"ωB97M-V": [-12.9, -13.0, -13.0, -13.0], "PW6B95-D3(BJ)": [-13.3, -13.3, -13.3, -13.3], "PBE0-D3(BJ)": [-11.7, -12.1, -12.3, -12.4], "r²SCAN-D4": [-11.8, -12.1, -12.3, -12.4], "range": [1.6, 1.2, 1.0, 0.9]}, "ωB97M-V_log10_chance_per_collision": [-3.3, -3.4, -3.5, -3.6], "ωB97M-V_limited_at_300_°C_by": "a saddle", "ωB97M-V_tunnelling_factor_at_the_highest_saddle": [1.0, 1.0, 1.0, 1.0]}, "doubts": ["Some of these results are doubtful; see the notes after them."], "notes_on_the_results": {"doubts": ["Its highest saddle lies below the free reactants in electronic energy, where transition-state theory overstates the rate. No barrier was sought on the way into the complex before it."]}, "run_times": ["search over shapes, conformers and spins, with the learned potential OrbMol-v2 (29 atoms): 114 s on 16 vCPUs (Intel Xeon).", "ωB97X-D3(BJ) relaxations and vibrations, and single points in four functionals, in PySCF (29 atoms): 11,269 s on 16 vCPUs (Intel Xeon).", "search over shapes, conformers and spins, with the learned potential OrbMol-v2, 3 runs (2 to 16 atoms): 7 to 67 s each on 4 vCPUs (AMD EPYC, Intel Xeon).", "ωB97X-D3(BJ) relaxations and vibrations, and single points in four functionals, in PySCF (2 atoms): 11 s on 4 vCPUs (AMD EPYC).", "ωB97X-D3(BJ) relaxations and vibrations, and single points in four functionals, in PySCF, 2 runs (15 to 16 atoms): 399 to 4,153 s each on 8 vCPUs (AMD EPYC).", "search for a reaction's path, with the learned potential OrbMol-v2, 2 runs (31 atoms): 985 to 1,561 s each on 16 vCPUs (Intel Xeon).", "ωB97X-D3(BJ) saddle search and vibrations, and single points in four functionals, in PySCF (31 atoms): 8,609 s on 32 vCPUs (AMD EPYC).", "ωB97X-D3(BJ) relaxation of a complex, its vibrations, and single points in four functionals, in PySCF (31 atoms): 11,249 s on 32 vCPUs (AMD EPYC)."]}